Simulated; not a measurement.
{"formula": "Ba4Se3S", "space_group": "R-3m", "property": "effective masses", "method": {"name": "r²SCAN+rVV10 without spin–orbit coupling or phonons, as the bare bands' conductivity masses, averaged over each edge's carriers at 300 K", "program": "The DFT code and BoltzTraP2 26.3.1", "known_error": "In our tests against HSE06 with spin–orbit coupling, r²SCAN's mean masses were 8% off for the electrons of 12 semiconductors and 13% off for the holes of nine, which were mostly too light."}, "notes": ["A carrier's mass is the harmonic mean over directions.", "The distance to the next band is the least at one k-point, among the states within 0.1 eV of the edge.", "Spin–orbit coupling splits a degenerate valence top, and can make the holes' density-of-states mass lighter.", "Coordinates of k are in the reciprocal axes of the conventional cell.", "The remaining notes are on the crystal's structure and ground state.", "The gap in r²SCAN+rVV10 is typically 20 to 30% too narrow, by our tests."], "structure": {"cell": {"a": 4.633, "c": 45.418}, "sites": [["Ba", "6c", 0, 0, 0.127], ["Ba", "6c", 0, 0, 0.3757], ["Se", "3a", 0, 0, 0], ["Se", "6c", 0, 0, 0.2487], ["S", "3b", 0, 0, 0.5]], "relaxed_in": "r²SCAN+rVV10", "starting_structure": "a guess, made by putting other elements into another crystal's structure, and relaxing or resizing it with learned potentials"}, "values": {"electron_mass_mₑ": 0.43, "electron_density_of_states_mass_mₑ": 1.0, "effective_density_of_conduction_states_at_300_K_per_cm3": 2.7e+19, "conduction_bottom_at": "zone-boundary point k = (0, 0.5, 1)", "distance_to_the_next_conduction_band_eV": 0.68, "hole_mass_mₑ": 0.98, "hole_masses_by_direction_mₑ": {"in the ab plane": 0.98, "along c": 0.99}, "hole_density_of_states_mass_mₑ": 2.0, "effective_density_of_valence_states_at_300_K_per_cm3": 7e+19, "valence_top_at": "Γ", "distance_to_the_next_valence_band_eV": 0.0}, "ground_state": {"method": "r²SCAN+rVV10", "program": "dft", "energy_above_hull_meV_per_atom": 3, "magnetic_order": "none"}, "notes_on_the_results": {"notes": ["Two bands meet at the valence top."]}, "run_times": {"this_property": ["r²SCAN+rVV10 single point with band energies (8 atoms, 49 k-points, bands at 24 k-points): 9 s on 4 vCPUs (AMD EPYC).", "r²SCAN+rVV10 single point with band energies, 5 runs (8 atoms, 49 k-points): from 11 s (bands at 320 k-points) to 18 s (bands at 257 k-points) on 16 vCPUs (AMD EPYC), summing to 71 s.", "BoltzTraP2, band interpolation and Boltzmann transport (8 atoms, 8 bands, 646 irreducible k-points): 19 s on 4 vCPUs (AMD EPYC).", "Together these used 21 vCPU-minutes."]}}